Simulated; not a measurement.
{"material": "I-4 Ni₃P(110) on Fm-3m KH(100)", "family": "metals on semiconductors and insulators", "design": {"substrate": "KH", "film": "Ni3P", "fit": 1}, "method": "One abrupt interface between two stoichiometric slabs in vacuum, at 0 K, with the film strained to the substrate. Indices are on the axes of each space group's standard setting. Each crystal was relaxed beforehand in r²SCAN+rVV10 in VASP. The learned potential PET-MAD ranked its faces and endings, and with D3 chose the arrangement, and but for magnetic metals and some other magnets set the film's thinning and inner displacements and each slab's far face, which DFT holds as they are. r²SCAN+rVV10 in our DFT code (PAW, 480 eV, dipole correction) relaxed up to 6 Å on each side of the interface, and the same atoms of each slab alone, for up to three pairs of endings. The values are those of the pair with the highest work of separation less the cost of its two cuts, which is the potential's less what the bare slabs gain in DFT. Band edges are those of the unstrained bulk crystals in HSE06, plus any spin–orbit shift from r²SCAN in VASP, lined up by the atoms' potentials in each slab's middle, and followed to the interface along any field there.", "check_against_measurements": {"summary": "The barriers were compared with published measurements on 249 pairs, whatever face was measured and with a pair's two barriers related by its measured gap, and were 0.45 eV off for electrons and 0.53 for holes (root mean square), with the largest misses on wide gaps. Their differences between two substrates under one metal beat predicting none, though for electrons only narrowly without the gaps of over 5 eV, but those between two metals on one substrate didn't: they were 0.44 eV off against 0.38, though 70% of those measured at 0.2 eV or more had the right sign. The works were compared with those of 62 pairs, mostly from liquid drops on ceramics or glass and then raised by 28% (the median by which the solid metals' calculated surface energies exceed their liquids' measured surface tensions), and were 0.76 J/m² too high on average, most of all on nitrides, SiC and diamond, and their differences were worse than predicting none (1.04 against 0.54 J/m²). The dipole is unchecked. Where two metals' barriers were calculated to differ by 0.65 eV or more, the measured difference was typically a third of that, so a ranking of metals is the calculation's, and may not hold in real contacts. The 25 electron barriers that were calculated at 0.6 eV or less, with 1.5 eV or more for holes, were 0.5 eV too low on average. About a fifth of the library was added after this comparison: most of its magnets, ordered alloys and semimetals, every crystal of over 24 atoms, and those with Pr, Nd or a noble gas. Eleven electron barriers with those metals, seven of them Cr's, were then 0.77 eV off, or 0.43 without Cr on BN, which was 2.2 eV too low. Three more were stopped unfinished.", "properties": {"electron barrier": {"bar": "missed, with an error in a change of substrate of 0.63 eV, against a bar of 0.40 and 1.31 for predicting no change", "least_change_taken_as_resolved": "0.65 eV"}, "hole barrier": {"bar": "missed, with an error in a change of substrate of 0.80 eV, against a bar of 0.40 and 1.71 for predicting no change", "least_change_taken_as_resolved": "0.8 eV"}}, "failed": {"a barrier's change between two metals on one substrate": "an error of 0.44 eV, against a bar of 0.40 and 0.38 for predicting no change", "work of separation": "an error in a change of 1.04 J/m², against a bar of 0.45 and 0.54 for predicting no change"}}, "known_limit": "Against measurements of liquid metals on crystals with a gap, this method's works of separation did worse than predicting no change. They are those of ideal, clean faces, and can be many times the measured ones, above all on diamond, SiC and nitrides. Our DFT code often warns that a k-mesh, which is shifted off Γ, lacks the crystal's symmetry. For 107 bulk crystals with that warning, the HSE06 gaps were within 0.1 eV of VASP's. Its effect on the slabs is untested.", "warnings": ["Nothing tests how far the two crystals would react in time, or whether this interface could be grown. Other faces, endings or oxygen contents can give very different values."], "substrate": {"formula": "KH", "space_group": "Fm-3m", "lattice_lengths_A": [5.623, 5.623, 5.623], "face": "(100)", "cells_in_the_ending": 1, "outer_planes_before_relaxing": "KH, KH at 2.8 Å", "on_the_relaxed_bare_face": "each element's outermost atom lies at a depth of 0.0 Å for K and 0.1 Å for H", "hse06_gap_eV": 4.51, "r2scan_rvv10_gap_without_spin_orbit_coupling_eV": 3.82, "spin_orbit_coupling_included": false, "bare_ionisation_energy_eV": 4.44, "bare_electron_affinity_eV": -0.07}, "film": {"formula": "Ni3P", "space_group": "I-4", "lattice_lengths_A": [8.844, 8.844, 4.317], "face": "(110)", "cells_in_the_ending": 1, "outer_planes_before_relaxing": "Ni₂, NiP at 0.4 Å, P at 1.0 Å, Ni at 1.3 Å", "on_the_relaxed_bare_face": "each element's outermost atom lies at a depth of 0.0 Å for Ni and 0.1 Å for P", "note": "The lattice lengths are the unstrained crystal's, and the bare levels the strained film's.", "bare_work_function_eV": 4.88}, "fit": "3 cells of Ni₃P(110) on 5 of KH(100), with [1-1-3] along [01-3], in 79.1 Å² and 166 atoms; the film is strained by +0.5% and −2.9% in the plane and +1.7% along its normal", "values": {"electron_barrier_eV": 0.95, "hole_barrier_eV": 3.56, "work_of_separation_J_per_m2": 1.07, "shortest_distance_across_A": 1.6, "interface_dipole_eV": 4.0}, "standard_errors": {}, "definitions": {"electron_barrier_eV": "The substrate's conduction edge less the Fermi level.", "hole_barrier_eV": "The Fermi level less the substrate's valence edge.", "work_of_separation_J_per_m2": "The energy to part the interface into two relaxed slabs, with the film still strained.", "shortest_distance_across_A": "The shortest distance between an atom of the substrate and one of the film.", "interface_dipole_eV": "How far joining raises the film's levels against the substrate's, from where a common vacuum level puts them."}, "search": ["the learned potential PET-MAD, with D3's dispersion, relaxed 32 placings, and has a work of separation of 1.26 J/m² for this one", "KH ends, before relaxing and in one cell of its face, in KH, KH at 2.8 Å", "Ni₃P ends, before relaxing and in one cell of its face, in Ni₂, NiP at 0.4 Å, P at 1.0 Å, Ni at 1.3 Å"], "other_endings": [], "bonding": "shortest distance across 1.60 Å (Ni–H, the film's atom first); contacts within 1.17 times their covalent radii and 0.7 Å of both atoms' shortest: Ni–H 5.1 per nm² at 1.60–1.62 Å, Ni–K 12.6 per nm² at 2.88–3.67 Å, P–K 6.3 per nm² at 2.98–3.38 Å", "structure": {"cell_A": [[3.976, 7.953, 0.0], [-7.953, 3.976, 0.0], [0.0, 0.0, 44.8]], "symbols": "K H K H K H K H K H K H K H K H K H K H K H K H K H K H K H K H K H K H K H K H K H K H K H K H K H K H K H K H K H K H K H K H K H K H K H Ni Ni P Ni P Ni Ni Ni Ni Ni Ni P Ni P Ni Ni Ni Ni P Ni P Ni Ni Ni Ni Ni Ni P Ni P Ni Ni Ni Ni P Ni P Ni Ni Ni Ni Ni Ni P Ni P Ni Ni Ni Ni P Ni P Ni Ni Ni Ni Ni Ni P Ni P Ni Ni Ni Ni P Ni P Ni Ni Ni Ni Ni Ni P Ni P Ni Ni Ni Ni P Ni P Ni Ni Ni Ni Ni Ni P Ni P Ni Ni", "substrate_atoms": 70, "positions_from_the_learned_potential_A": [[-0.0, 7.95, 7.22], [-1.99, 5.96, 7.27], [-1.98, 5.97, 10.03], [-3.98, 7.96, 10.03], [-3.98, 3.98, 12.84], [-1.99, 5.96, 12.84], [-1.99, 5.96, 15.65], [-0.0, 3.98, 15.65], [-3.98, 3.98, 18.46], [-1.99, 5.96, 18.46], [-1.96, 5.95, 21.19], [-3.92, 3.92, 21.32], [-4.17, 4.05, 24.05], [-1.56, 5.99, 24.83], [-3.98, 3.98, 7.22], [-1.99, 9.94, 7.27], [-1.98, 9.95, 10.03], [-0.0, 0.0, 10.03], [-3.98, 7.95, 12.84], [-1.99, 9.94, 12.84], [-1.99, 9.94, 15.65], [-0.0, 7.95, 15.65], [-3.98, 7.95, 18.46], [-1.99, 9.94, 18.46], [-2.0, 9.96, 21.18], [-3.89, 7.98, 21.26], [-4.04, 7.76, 23.96], [-2.29, 9.83, 24.77], [-3.98, 7.95, 7.22], [-5.97, 5.96, 7.27], [-5.96, 5.97, 10.03], [-0.0, 3.98, 10.03], [0.0, 0.0, 12.84], [-5.96, 5.96, 12.84], [-5.96, 5.96, 15.65], [-3.98, 3.98, 15.65], [0.0, 0.0, 18.46], [-5.96, 5.96, 18.46], [-5.99, 5.97, 21.09], [3.92, 7.89, 21.35], [-7.76, 4.07, 24.2], [-5.99, 5.97, 23.55], [3.98, 7.95, 7.22], [1.98, 5.96, 7.27], [2.0, 5.97, 10.03], [-0.0, 7.96, 10.03], [0.0, 3.98, 12.84], [1.99, 5.96, 12.84], [1.99, 5.96, 15.65], [-3.98, 7.95, 15.65], [0.0, 3.98, 18.46], [1.99, 5.96, 18.46], [2.0, 5.94, 21.29], [-0.04, 4.02, 21.38], [0.11, 3.85, 24.34], [2.39, 5.93, 24.77], [-0.0, 3.98, 7.22], [-1.99, 1.99, 7.27], [-1.98, 2.0, 10.03], [-3.98, 3.98, 10.03], [0.0, 7.95, 12.84], [-1.99, 1.99, 12.84], [-1.99, 1.99, 15.65], [3.98, 7.95, 15.65], [0.0, 7.95, 18.46], [-1.99, 1.99, 18.46], [-1.95, 1.98, 21.26], [-0.01, 7.96, 21.43], [-0.12, 8.06, 24.23], [-2.34, 2.06, 24.79], [0.93, 5.32, 37.58], [-1.08, 3.65, 37.56], [0.97, 3.12, 37.4], [-3.61, 3.88, 37.29], [-3.73, 6.04, 36.96], [-1.65, 5.59, 36.45], [0.78, 6.46, 35.47], [0.21, 4.08, 35.44], [-2.04, 3.34, 35.12], [-3.91, 4.93, 34.98], [-1.37, 5.73, 34.09], [1.37, 3.46, 33.74], [1.12, 5.57, 33.13], [-3.3, 6.16, 33.21], [-0.61, 3.85, 32.81], [-3.23, 3.97, 32.76], [1.45, 3.33, 31.45], [-1.87, 5.62, 31.45], [0.2, 5.13, 31.01], [-4.28, 5.98, 31.11], [-3.23, 4.13, 30.46], [-1.09, 3.61, 30.16], [1.45, 4.53, 29.26], [-0.43, 6.12, 29.1], [-2.65, 5.37, 28.79], [-3.2, 2.91, 28.67], [-0.75, 3.79, 27.81], [0.61, 5.38, 27.27], [-6.11, 7.53, 26.99], [-2.68, 4.17, 26.88], [-1.41, 5.82, 26.39], [-3.98, 5.96, 26.7], [-5.7, 5.32, 37.58], [-3.73, 11.6, 37.56], [-5.66, 3.12, 37.4], [1.69, 7.86, 37.29], [-2.4, 2.07, 36.96], [-0.32, 1.62, 36.45], [-5.85, 6.46, 35.47], [-6.42, 4.08, 35.44], [3.26, 7.32, 35.12], [1.39, 8.91, 34.98], [-0.04, 1.76, 34.09], [-5.26, 3.46, 33.74], [-5.51, 5.57, 33.13], [-1.98, 2.19, 33.21], [-7.24, 3.85, 32.81], [2.07, 7.95, 32.76], [-5.18, 3.33, 31.44], [-0.54, 1.64, 31.46], [-6.42, 5.12, 31.01], [-2.96, 2.02, 31.09], [2.07, 8.1, 30.48], [-3.73, 11.58, 30.12], [-5.18, 4.52, 29.25], [0.89, 2.15, 29.14], [-1.37, 1.39, 28.82], [2.12, 6.87, 28.7], [-3.36, 11.58, 27.73], [-5.99, 5.34, 27.28], [-4.8, 3.55, 26.93], [2.6, 8.12, 26.93], [-0.05, 1.84, 26.81], [-2.59, 2.02, 26.37], [-0.39, 9.29, 37.58], [-2.41, 7.63, 37.56], [-0.36, 7.1, 37.4], [-4.93, 7.86, 37.29], [2.9, 6.04, 36.96], [-2.97, 9.57, 36.45], [-4.52, 2.48, 35.47], [-1.12, 8.06, 35.44], [-3.37, 7.32, 35.12], [-5.23, 8.91, 34.98], [-2.69, 9.71, 34.09], [0.04, 7.43, 33.74], [-0.21, 9.55, 33.13], [-4.63, 10.14, 33.21], [-1.94, 7.82, 32.81], [-4.55, 7.95, 32.76], [0.12, 7.3, 31.46], [-3.18, 9.62, 31.45], [-1.11, 9.11, 31.01], [2.34, 5.99, 31.1], [-4.53, 8.14, 30.51], [-2.4, 7.6, 30.14], [0.13, 8.49, 29.28], [-1.75, 10.09, 29.1], [-3.97, 9.34, 28.75], [-4.57, 6.92, 28.81], [-2.04, 7.7, 27.77], [-0.66, 9.36, 27.3], [0.5, 7.54, 27.01], [-4.01, 8.18, 26.93], [-2.59, 9.73, 26.34], [2.58, 5.96, 26.36]], "relaxed_positions_A": [[-0.0, 7.95, 7.22], [-1.99, 5.96, 7.27], [-1.98, 5.97, 10.03], [-3.98, 7.96, 10.03], [-3.98, 3.98, 12.84], [-1.99, 5.96, 12.84], [-1.99, 5.96, 15.65], [0.0, 3.98, 15.65], [-3.98, 3.98, 18.46], [-1.99, 5.96, 18.46], [-1.97, 5.94, 21.25], [-3.93, 3.92, 21.26], [-4.16, 4.05, 24.05], [-1.52, 5.93, 24.83], [-3.98, 3.98, 7.22], [-1.99, 9.94, 7.27], [-1.98, 9.95, 10.03], [-0.0, 0.0, 10.03], [-3.98, 7.95, 12.84], [-1.99, 9.94, 12.84], [-1.99, 9.94, 15.65], [0.0, 7.95, 15.65], [-3.98, 7.95, 18.46], [-1.99, 9.94, 18.46], [-2.0, 9.96, 21.25], [-3.9, 7.97, 21.22], [-4.03, 7.75, 23.98], [-2.29, 9.79, 24.74], [-3.98, 7.95, 7.22], [-5.97, 5.96, 7.27], [-5.96, 5.97, 10.03], [-0.0, 3.98, 10.03], [0.0, 0.0, 12.84], [-5.96, 5.96, 12.84], [-5.96, 5.96, 15.65], [-3.98, 3.98, 15.65], [0.0, 0.0, 18.46], [-5.96, 5.96, 18.46], [-6.0, 5.98, 21.08], [3.93, 7.89, 21.27], [-7.72, 4.07, 24.25], [-5.96, 5.96, 23.51], [3.98, 7.95, 7.22], [1.98, 5.96, 7.27], [2.0, 5.97, 10.03], [-0.0, 7.96, 10.03], [0.0, 3.98, 12.84], [1.99, 5.96, 12.84], [1.99, 5.96, 15.65], [-3.98, 7.95, 15.65], [0.0, 3.98, 18.46], [1.99, 5.96, 18.46], [1.99, 5.93, 21.38], [-0.05, 4.02, 21.28], [0.12, 3.84, 24.39], [2.39, 5.98, 24.72], [-0.0, 3.98, 7.22], [-1.99, 1.99, 7.27], [-1.98, 2.0, 10.03], [-3.98, 3.98, 10.03], [0.0, 7.95, 12.84], [-1.99, 1.99, 12.84], [-1.99, 1.99, 15.65], [3.98, 7.95, 15.65], [0.0, 7.95, 18.46], [-1.99, 1.99, 18.46], [-1.95, 1.97, 21.33], [-0.01, 7.96, 21.37], [-0.11, 8.03, 24.25], [-2.39, 2.08, 24.77], [0.92, 5.32, 37.61], [-1.09, 3.65, 37.6], [0.96, 3.12, 37.44], [-3.62, 3.88, 37.33], [-3.74, 6.04, 37.0], [-1.65, 5.59, 36.49], [0.77, 6.46, 35.5], [0.2, 4.08, 35.47], [-2.05, 3.34, 35.15], [-3.92, 4.93, 35.02], [-1.38, 5.73, 34.12], [1.36, 3.46, 33.78], [1.11, 5.57, 33.16], [-3.31, 6.16, 33.25], [-0.62, 3.84, 32.85], [-3.23, 3.97, 32.8], [1.45, 3.33, 31.47], [-1.87, 5.62, 31.47], [0.21, 5.13, 31.02], [-4.28, 5.98, 31.14], [-3.22, 4.13, 30.48], [-1.08, 3.61, 30.17], [1.44, 4.53, 29.27], [-0.44, 6.12, 29.11], [-2.66, 5.37, 28.8], [-3.2, 2.91, 28.68], [-0.75, 3.8, 27.82], [0.63, 5.37, 27.28], [-6.1, 7.52, 27.0], [-2.69, 4.19, 26.89], [-1.41, 5.84, 26.42], [-4.0, 5.98, 26.72], [-5.7, 5.32, 37.61], [-3.74, 11.6, 37.6], [-5.67, 3.12, 37.44], [1.69, 7.86, 37.33], [-2.41, 2.07, 37.0], [-0.33, 1.61, 36.49], [-5.85, 6.46, 35.5], [-6.43, 4.08, 35.47], [3.25, 7.32, 35.15], [1.39, 8.91, 35.02], [-0.05, 1.76, 34.12], [-5.27, 3.46, 33.78], [-5.52, 5.57, 33.16], [-1.98, 2.19, 33.25], [-7.25, 3.84, 32.85], [2.07, 7.95, 32.8], [-5.18, 3.33, 31.46], [-0.54, 1.64, 31.48], [-6.42, 5.13, 31.03], [-2.96, 2.01, 31.11], [2.08, 8.09, 30.5], [-3.72, 11.58, 30.12], [-5.18, 4.53, 29.26], [0.89, 2.15, 29.16], [-1.39, 1.38, 28.83], [2.13, 6.86, 28.7], [-3.36, 11.58, 27.7], [-6.0, 5.34, 27.29], [-4.8, 3.56, 26.94], [2.59, 8.13, 26.92], [-0.06, 1.85, 26.83], [-2.6, 2.04, 26.37], [-0.4, 9.29, 37.61], [-2.42, 7.63, 37.6], [-0.36, 7.1, 37.44], [-4.94, 7.86, 37.33], [2.89, 6.04, 37.0], [-2.98, 9.57, 36.49], [-4.53, 2.48, 35.5], [-1.12, 8.06, 35.47], [-3.38, 7.32, 35.15], [-5.24, 8.91, 35.02], [-2.7, 9.71, 34.12], [0.03, 7.43, 33.78], [-0.21, 9.55, 33.16], [-4.64, 10.14, 33.25], [-1.95, 7.82, 32.85], [-4.56, 7.95, 32.8], [0.12, 7.3, 31.47], [-3.18, 9.62, 31.48], [-1.11, 9.11, 31.03], [2.34, 5.99, 31.12], [-4.52, 8.13, 30.53], [-2.39, 7.6, 30.16], [0.12, 8.49, 29.28], [-1.75, 10.1, 29.1], [-3.97, 9.34, 28.77], [-4.55, 6.93, 28.82], [-2.03, 7.73, 27.79], [-0.64, 9.37, 27.3], [0.49, 7.54, 27.02], [-4.01, 8.19, 26.93], [-2.58, 9.72, 26.33], [2.56, 5.98, 26.33]], "largest_force_eV_per_A": 0.044}, "run_times": ["structure search with the learned potential PET-MAD and D3 (166 atoms): 272 s on 16 vCPUs (AMD EPYC).", "r²SCAN+rVV10 potentials and edges of a bulk crystal in our DFT code (2 atoms): 6 s on 16 vCPUs (Intel Xeon).", "HSE06 band edges of a bulk crystal in our DFT code (2 atoms): 4 s on 16 vCPUs (AMD EPYC).", "r²SCAN+rVV10 relaxation of a slab in our DFT code, 3 runs (70 to 166 atoms): 24 to 348 s each on 16 vCPUs (AMD EPYC, Intel Xeon).", "r²SCAN+rVV10 single point of a slab in our DFT code, 3 runs (70 to 166 atoms): 35 to 453 s each on 16 vCPUs (AMD EPYC)."]}